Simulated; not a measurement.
{"subject": "Diffusion of Al's own atoms along the Σ3 (111)[1-10] symmetric tilt boundary of Al (fcc)", "series": ["Solutes and the host's own atoms diffusing along the Σ3 (111)[1-10] symmetric tilt boundary of Al (fcc), in which the moving element changes", "Diffusion of the host's own atoms along grain boundaries of Al (fcc), in which the boundary changes", "Diffusion of the host's own atoms along the Σ3 (111)[1-10] symmetric tilt boundary of metals, in which the host changes"], "method": "Plane-wave PAW r²SCAN, at a cutoff of 300 eV, with no spin–orbit coupling, zero-point energy, tunnelling or entropy. The periodic cell has 144 sites and one defect, 9.8 Å from its images. Its size is fixed, as are the atoms at its second boundary, 13.9 Å away. The perfect crystal's cell has 108 sites, and meshes that are about as dense. A learned potential proposed the defect's forms and the hops between them, some of several atoms at once, within about 4.5 Å of the boundary. An optimiser of ours then relaxed on r²SCAN's forces the forms that might be lowest, and the forms and saddles of the lowest routes, aiming at 0.03 eV/Å, on 6 k-points and with a Gaussian smearing of 0.25 eV. Those runs had no spin. Hops in which atoms pass from site to site in a ring round the cell were left out. Each relaxed hop was traced from end to end, in steps that move no atom by more than about 1 Å, so a short one may have no points but its ends and its top. No frequencies were calculated. Each energy is a single point on 24 k-points, with a search for lower electronic states, extrapolated from a smearing of 0.15 eV. There the program solves a few k-points and interpolates to the rest, and the search's trials take a coarser mesh. The other methods are such single points on r²SCAN's deciding structures, on 24 k-points, scaled to their own volume of Al: PBEsol (300 eV, lengths × 1.0048) and RPBE (300 eV, lengths × 1.0177). Lengths, charges and moments are r²SCAN's. A route is a chain of hops that carries the defect on without end, at least partly along the named direction, and its migration barrier is its highest point over that defect's lowest form. An activation energy adds the cost of forming that defect, with the host's atoms taken from or given to the perfect crystal.", "known_errors": "In random cases without a gap, a second search, twice as hard and on another potential, changed the easiest direction's value by 0.03 eV on average (2% of the mean value), and by over 0.1 eV in 4 of 32, and the other direction's by 0.02 eV on average (1% of the mean value), and by over 0.1 eV in 3 of 32. In tests, mostly of metals' grain boundaries, a new search in a cell of about twice the area changed the easiest direction's value by 0.15 eV on average (8% of the mean value), and by over 0.1 eV in 7 of 12, and the other direction's by 0.13 eV on average (6% of the mean value), and by over 0.1 eV in 3 of 11. One ordered boundary or interface at 0 K isn't a real one, which is more disordered and has many routes.", "lab_check": "This sort missed its lab check, of activation energies in metals. Differences between guests in one metal were off by 0.41 eV, or 148% of their measured size. Differences between metals' self-diffusion were off by 0.50 eV, or 54% of their measured size. Most guests' measurements are of the triple product, which includes segregation, and were compared with the route's top over the guest in the perfect crystal. The median of three of our higher-energy boundaries stood for a polycrystal. Each was taken in its easiest direction, though a real polycrystal needs the harder ones too.", "clean_boundary": {"method": "r²SCAN", "crystal": "fcc", "sigma": 3, "disorientation_deg": 60.0, "energy_J_m2": 0.067, "excess_volume_A": 0.03, "work_of_separation_J_m2": 1.82, "roomiest_hole_radius_A": 2.0, "roomiest_hole_radius_in_the_bulk_A": 2.0, "repeat_in_coincidence_cells": 1, "found_by": "A search of 4,520 trials on interatomic potentials, ranked by the learned PET-MAD, varied the grains' slide, the boundary's number of atoms and its repeat, at the crystal's composition. r²SCAN relaxed the lowest candidates, and this is the lowest of those that ended soundly, or the simplest that ties with it."}, "in_the_perfect_crystal": [{"defect": "the Al vacancy", "searched": {"PET-MAD": {"starts": 5, "forms": 1, "paths": 1}, "r²SCAN": {"forms": 1, "paths": 1}}, "forms": [{"form": "A", "emptiest_Al_site_before_it_was_emptied": {"neighbours_A": {"Al": [2.82, 2.82, 2.82, 2.82, 2.82, 2.82, 2.82, 2.82, 2.82, 2.82, 2.82, 2.82]}, "next_atom_beyond_those_A": 3.99, "Voronoi_volume_A3": 15.9}, "nearest_atom_to_that_site_now_A": 2.78, "over_the_lowest_form_eV": {"r²SCAN": 0.0}}], "formation_energy_eV": {"r²SCAN": 0.74, "PBEsol": 0.76, "RPBE": 0.65}, "main_hops": [{"hop": 1, "between_forms": ["A", "A"], "atoms_that_move_A": [["Al", 2.74]], "Al_at_the_top": {"neighbours_A": {"Al": [2.58, 2.59, 2.59, 2.59, 3.06, 3.06, 3.06, 3.06]}, "next_atom_beyond_those_A": 3.7, "Voronoi_volume_A3": 19.9}, "top_over_its_two_ends_eV": {"r²SCAN": [0.77, 0.77]}, "top_over_the_lowest_form_eV": {"r²SCAN": 0.77}}], "lowest_route_in_any_direction": {"hops_in_a_repeat": 1, "repeat_A": 2.83, "highest_hop": 1, "migration_barrier_eV": {"r²SCAN": 0.77, "PBEsol": 0.63, "RPBE": 0.6}}}, {"defect": "the Al interstitial", "searched": {"PET-MAD": {"starts": 32, "forms": 1, "paths": 62}, "r²SCAN": {"forms": 1, "paths": 1, "further_tops_looked_at": 1}}, "forms": [{"form": "A", "Al_atom_farthest_off_a_site": {"neighbours_A": {"Al": [2.35, 2.48, 2.49, 2.49, 2.49, 2.78, 2.93, 2.93, 2.94, 2.95]}, "next_atom_beyond_those_A": 4.03, "Voronoi_volume_A3": 14.0, "from_the_nearest_Al_site_A": 1.18}, "host_atoms_well_off_their_sites": 2, "over_the_lowest_form_eV": {"r²SCAN": 0.0}}], "formation_energy_eV": {"r²SCAN": 3.59, "PBEsol": 3.03, "RPBE": 2.84}, "main_hops": [{"hop": 1, "between_forms": ["A", "A"], "atoms_that_move_A": [["Al", 1.16], ["Al", 0.9], ["Al", 0.9]], "Al_at_the_top": {"neighbours_A": {"Al": [2.39, 2.39, 2.47, 2.47, 2.58, 2.58, 2.87, 2.88]}, "next_atom_beyond_those_A": 3.49, "Voronoi_volume_A3": 14.0}, "top_over_its_two_ends_eV": {"r²SCAN": [0.14, 0.14]}, "top_over_the_lowest_form_eV": {"r²SCAN": 0.14}}], "lowest_route_in_any_direction": {"hops_in_a_repeat": 2, "repeat_A": 3.99, "highest_hop": 1, "migration_barrier_eV": {"r²SCAN": 0.14, "PBEsol": 0.11, "RPBE": 0.11}}}], "at_the_boundary": [{"defect": "the Al vacancy", "searched": {"PET-MAD": {"starts": 10, "forms": 2, "paths": 3}, "r²SCAN": {"forms": 2, "paths": 1, "further_tops_looked_at": 2}}, "forms": [{"form": "A", "emptiest_Al_site_before_it_was_emptied": {"height_A": 2.33, "neighbours_A": {"Al": [2.82, 2.82, 2.82, 2.82, 2.82, 2.82, 2.82, 2.82, 2.82, 2.84, 2.84, 2.84]}, "next_atom_beyond_those_A": 3.99, "Voronoi_volume_A3": 16.0}, "nearest_atom_to_that_site_now_A": 2.77, "over_the_lowest_form_eV": {"r²SCAN": 0.0}}, {"form": "B", "emptiest_Al_site_before_it_was_emptied": {"height_A": 0.0, "neighbours_A": {"Al": [2.82, 2.82, 2.82, 2.82, 2.82, 2.82, 2.84, 2.84, 2.84, 2.84, 2.84, 2.84]}, "next_atom_beyond_those_A": 4.01, "Voronoi_volume_A3": 16.1}, "nearest_atom_to_that_site_now_A": 2.79, "over_the_lowest_form_eV": {"r²SCAN": 0.08}}], "formation_energy_eV": {"r²SCAN": 0.7, "PBEsol": 0.71, "RPBE": 0.59}, "main_hops": [{"hop": 1, "between_forms": ["A", "A"], "atoms_that_move_A": [["Al", 2.75]], "Al_at_the_top": {"height_A": 2.3, "neighbours_A": {"Al": [2.58, 2.59, 2.6, 2.6, 3.02, 3.02, 3.05, 3.05]}, "next_atom_beyond_those_A": 3.7, "Voronoi_volume_A3": 19.9}, "top_over_its_two_ends_eV": {"r²SCAN": [0.73, 0.73]}, "top_over_the_lowest_form_eV": {"r²SCAN": 0.73}}], "lowest_route_along_[1-10]": {"hops_in_a_repeat": 1, "repeat_A": {"[1-10]": 2.82, "[11-2]": 0.0}, "highest_hop": 1, "migration_barrier_eV": {"r²SCAN": 0.73, "PBEsol": 0.59, "RPBE": 0.56}}, "lowest_route_along_[11-2]": {"hops_in_a_repeat": 1, "repeat_A": {"[1-10]": 1.41, "[11-2]": 2.45}, "highest_hop": 1, "migration_barrier_eV": {"r²SCAN": 0.73, "PBEsol": 0.59, "RPBE": 0.56}}}, {"defect": "the Al interstitial", "searched": {"PET-MAD": {"starts": 42, "forms": 4, "paths": 726}, "r²SCAN": {"forms": 4, "paths": 10, "further_tops_looked_at": 17}}, "forms": [{"form": "A", "Al_atom_farthest_off_a_site": {"height_A": 1.51, "neighbours_A": {"Al": [2.37, 2.49, 2.49, 2.5, 2.5, 2.75, 2.9, 2.91, 2.91, 3.1]}, "next_atom_beyond_those_A": 4.01, "Voronoi_volume_A3": 14.1, "from_the_nearest_Al_site_A": 1.28}, "host_atoms_well_off_their_sites": 2, "over_the_lowest_form_eV": {"r²SCAN": 0.0}}, {"form": "B", "Al_atom_farthest_off_a_site": {"height_A": 3.78, "neighbours_A": {"Al": [2.37, 2.48, 2.49, 2.51, 2.51, 2.76, 2.86, 2.9, 2.93, 3.13]}, "next_atom_beyond_those_A": 3.95, "Voronoi_volume_A3": 14.1, "from_the_nearest_Al_site_A": 1.24}, "host_atoms_well_off_their_sites": 2, "over_the_lowest_form_eV": {"r²SCAN": 0.12}}, {"form": "C", "Al_atom_farthest_off_a_site": {"height_A": 1.03, "neighbours_A": {"Al": [2.37, 2.41, 2.47, 2.5, 2.58, 2.65, 2.82, 2.83]}, "next_atom_beyond_those_A": 3.29, "Voronoi_volume_A3": 14.1, "from_the_nearest_Al_site_A": 1.46}, "host_atoms_well_off_their_sites": 2, "over_the_lowest_form_eV": {"r²SCAN": 0.14}}], "formation_energy_eV": {"r²SCAN": 3.37, "PBEsol": 2.82, "RPBE": 2.63}, "main_hops": [{"hop": 1, "between_forms": ["C", "C"], "atoms_that_move_A": [["Al", 1.1]], "Al_at_the_top": {"height_A": 1.03, "neighbours_A": {"Al": [2.37, 2.41, 2.47, 2.5, 2.58, 2.65, 2.82, 2.83]}, "next_atom_beyond_those_A": 3.29, "Voronoi_volume_A3": 14.1}, "top": "Its higher end, as no barrier was found between the two.", "top_over_its_two_ends_eV": {"r²SCAN": [0.0, 0.0]}, "top_over_the_lowest_form_eV": {"r²SCAN": 0.14}}], "lowest_route_along_[1-10]": {"hops_in_a_repeat": 2, "repeat_A": {"[1-10]": 4.24, "[11-2]": 2.45}, "highest_hop": 1, "migration_barrier_eV": {"r²SCAN": 0.14, "PBEsol": 0.11, "RPBE": 0.1}}, "lowest_route_along_[11-2]": {"hops_in_a_repeat": 2, "repeat_A": {"[1-10]": 4.24, "[11-2]": 2.45}, "highest_hop": 1, "migration_barrier_eV": {"r²SCAN": 0.14, "PBEsol": 0.11, "RPBE": 0.1}}}], "result": {"in the perfect crystal": {"carried_in_r²SCAN_by": "the Al vacancy", "activation_energy_eV": {"r²SCAN": 1.52, "PBEsol": 1.39, "RPBE": 1.24}}, "along [1-10]": {"carried_in_r²SCAN_by": "the Al vacancy", "activation_energy_eV": {"r²SCAN": 1.43, "PBEsol": 1.29, "RPBE": 1.15}}, "along [11-2]": {"carried_in_r²SCAN_by": "the Al vacancy", "activation_energy_eV": {"r²SCAN": 1.43, "PBEsol": 1.29, "RPBE": 1.15}}, "easiest_direction_less_the_perfect_crystal_eV": {"r²SCAN": -0.09, "PBEsol": -0.1, "RPBE": -0.09}, "agreement": "The methods agree on the sign. In r²SCAN, PBEsol and RPBE the activation energy is lower along the boundary. They span 0.01 eV, or 10% of the largest.", "log10_rates": {"about": "The common logarithm of (kT/h) exp(−E/kT), per second, with that activation energy as E. The prefactor is assumed, and entropies and correlation are left out, so it may be off by a few powers of ten.", "at_100_C": {"easiest direction": {"r²SCAN": -6.4, "PBEsol": -4.5, "RPBE": -2.6, "spread": 3.8}, "perfect crystal": {"r²SCAN": -7.6, "PBEsol": -5.9, "RPBE": -3.9, "spread": 3.7}}, "at_400_C": {"easiest direction": {"r²SCAN": 2.4, "PBEsol": 3.5, "RPBE": 4.5, "spread": 2.1}, "perfect crystal": {"r²SCAN": 1.8, "PBEsol": 2.7, "RPBE": 3.9, "spread": 2.1}}}}, "structures": {"of": "the Al vacancy, at the boundary, relaxed in r²SCAN", "cell_A": [[8.4739, 4.8924, 0.0], [-8.4739, 4.8924, 0.0], [0.0, 0.0, 27.7267]], "boundary_at_z_A": 13.86, "symbols": "Al Al Al Al Al Al Al Al Al Al Al Al Al Al Al Al Al Al Al Al Al Al Al Al Al Al Al Al Al Al Al Al Al Al Al Al Al Al Al Al Al Al Al Al Al Al Al Al Al Al Al Al Al Al Al Al Al Al Al Al Al Al Al Al Al Al Al Al Al Al Al Al Al Al Al Al Al Al Al Al Al Al Al Al Al Al Al Al Al Al Al Al Al Al Al Al Al Al Al Al Al Al Al Al Al Al Al Al Al Al Al Al Al Al Al Al Al Al Al Al Al Al Al Al Al Al Al Al Al Al Al Al Al Al Al Al Al Al Al Al Al Al Al", "lowest_form_A": [[-4.94, 6.12, 0.0], [-3.53, 3.67, 0.0], [-2.12, 6.12, 0.0], [-0.71, 8.56, 0.0], [-0.71, 3.67, 0.0], [0.71, 6.12, 0.0], [2.12, 8.56, 0.0], [0.71, 1.22, 0.0], [2.12, 3.67, 0.0], [3.53, 6.12, 0.0], [4.94, 3.67, 0.0], [6.36, 6.12, 0.0], [-3.53, 5.3, 2.32], [-3.52, 6.93, 4.62], [-4.94, 6.12, 6.94], [-3.53, 5.32, 9.28], [-4.92, 6.12, 13.83], [-3.52, 6.94, 16.18], [-3.53, 5.3, 18.48], [-4.94, 6.12, 20.79], [-3.53, 6.93, 23.1], [-3.53, 5.3, 25.4], [-2.12, 2.86, 2.33], [-2.12, 4.49, 4.63], [-3.53, 3.68, 6.95], [-2.12, 2.86, 9.25], [-2.13, 4.52, 11.55], [-3.52, 3.68, 13.87], [-2.11, 4.5, 16.18], [-2.11, 2.86, 18.48], [-3.53, 3.67, 20.79], [-2.12, 4.49, 23.1], [-2.12, 2.85, 25.4], [-0.7, 5.3, 2.33], [-0.7, 6.94, 4.63], [-2.12, 6.12, 6.94], [-0.71, 5.3, 9.25], [-0.74, 6.93, 11.55], [-2.12, 6.13, 13.83], [-0.7, 6.93, 16.18], [-0.7, 5.3, 18.48], [-2.12, 6.12, 20.79], [-0.7, 6.93, 23.1], [-0.7, 5.3, 25.4], [0.7, 7.75, 2.33], [0.71, 9.38, 4.63], [-0.71, 8.56, 6.95], [0.71, 7.75, 9.25], [0.71, 9.38, 11.54], [-0.71, 8.56, 13.87], [0.71, 9.38, 16.18], [0.71, 7.75, 18.48], [-0.7, 8.56, 20.79], [0.71, 9.38, 23.1], [0.71, 7.75, 25.4], [0.71, 2.85, 2.33], [0.71, 4.49, 4.63], [-0.7, 3.67, 6.94], [0.7, 2.86, 9.25], [0.72, 4.49, 11.55], [-0.69, 3.67, 13.86], [0.72, 4.49, 16.18], [0.71, 2.86, 18.48], [-0.7, 3.67, 20.79], [0.71, 4.49, 23.1], [0.71, 2.85, 25.4], [2.12, 5.3, 2.33], [2.12, 6.93, 4.63], [0.71, 6.11, 6.94], [2.12, 5.3, 9.25], [2.12, 6.93, 11.54], [0.72, 6.12, 13.86], [2.12, 6.94, 16.19], [2.12, 5.3, 18.48], [0.71, 6.12, 20.79], [2.12, 6.93, 23.1], [2.12, 5.3, 25.4], [3.53, 7.75, 2.33], [3.54, 9.38, 4.63], [2.12, 8.56, 6.94], [3.53, 7.75, 9.25], [3.56, 9.41, 11.55], [2.12, 8.57, 13.86], [3.54, 9.39, 16.18], [3.54, 7.75, 18.48], [2.12, 8.57, 20.79], [3.53, 9.38, 23.1], [3.53, 7.75, 25.4], [2.12, 0.41, 2.33], [2.12, 2.04, 4.63], [0.71, 1.22, 6.94], [2.12, 0.41, 9.25], [2.16, 2.04, 11.55], [0.71, 1.22, 13.87], [2.13, 2.04, 16.17], [2.12, 0.41, 18.48], [0.71, 1.22, 20.79], [2.12, 2.04, 23.1], [2.12, 0.41, 25.4], [3.53, 2.86, 2.33], [3.54, 4.49, 4.63], [2.13, 3.66, 6.95], [3.55, 2.84, 9.28], [3.56, 4.46, 11.54], [2.13, 3.67, 13.87], [3.54, 4.49, 16.18], [3.54, 2.86, 18.48], [2.12, 3.67, 20.79], [3.53, 4.49, 23.1], [3.53, 2.85, 25.4], [4.94, 5.3, 2.33], [4.95, 6.93, 4.63], [3.54, 6.12, 6.94], [4.94, 5.3, 9.25], [4.95, 6.94, 11.55], [3.54, 6.13, 13.86], [4.95, 6.94, 16.18], [4.95, 5.3, 18.48], [3.54, 6.12, 20.79], [4.94, 6.93, 23.1], [4.94, 5.3, 25.4], [6.36, 2.86, 2.33], [6.36, 4.49, 4.63], [4.95, 3.67, 6.94], [6.34, 2.84, 9.28], [6.34, 4.46, 11.54], [4.95, 3.66, 13.83], [6.36, 4.49, 16.18], [6.36, 2.86, 18.48], [4.95, 3.67, 20.79], [6.36, 4.49, 23.1], [6.36, 2.85, 25.4], [7.77, 5.3, 2.33], [7.77, 6.93, 4.63], [6.36, 6.12, 6.94], [7.77, 5.3, 9.25], [7.77, 6.94, 11.54], [6.36, 6.12, 13.86], [7.77, 6.94, 16.19], [7.77, 5.3, 18.48], [6.36, 6.12, 20.79], [7.77, 6.93, 23.1], [7.77, 5.3, 25.4]], "top_of_the_easiest_route_A": [[-4.94, 6.12, 0.0], [-3.53, 3.67, 0.0], [-2.12, 6.12, 0.0], [-0.71, 8.56, 0.0], [-0.71, 3.67, 0.0], [0.71, 6.12, 0.0], [2.12, 8.56, 0.0], [0.71, 1.22, 0.0], [2.12, 3.67, 0.0], [3.53, 6.12, 0.0], [4.94, 3.67, 0.0], [6.36, 6.12, 0.0], [-3.54, 5.3, 2.32], [-3.54, 6.92, 4.62], [-4.99, 6.11, 6.9], [-3.63, 5.24, 9.14], [-4.85, 6.15, 13.78], [-3.48, 6.96, 16.2], [-3.49, 5.32, 18.49], [-4.91, 6.13, 20.8], [-3.51, 6.94, 23.1], [-3.52, 5.31, 25.41], [-2.13, 2.85, 2.32], [-2.13, 4.48, 4.62], [-3.56, 3.64, 6.9], [-2.15, 2.85, 9.27], [-2.83, 5.7, 11.57], [-3.46, 3.74, 13.78], [-2.06, 4.51, 16.2], [-2.08, 2.88, 18.49], [-3.5, 3.69, 20.8], [-2.1, 4.5, 23.1], [-2.11, 2.86, 25.4], [-0.72, 5.3, 2.33], [-0.72, 6.92, 4.63], [-2.14, 6.1, 6.94], [-0.79, 5.28, 9.34], [-0.59, 7.0, 11.61], [-2.0, 6.18, 13.98], [-0.63, 6.97, 16.23], [-0.66, 5.32, 18.5], [-2.09, 6.13, 20.8], [-0.69, 6.94, 23.1], [-0.7, 5.31, 25.41], [0.69, 7.74, 2.33], [0.68, 9.37, 4.63], [-0.75, 8.54, 6.96], [0.68, 7.73, 9.25], [0.68, 9.42, 11.55], [-0.66, 8.62, 13.9], [0.76, 9.41, 16.2], [0.76, 7.78, 18.5], [-0.68, 8.58, 20.8], [0.73, 9.39, 23.1], [0.72, 7.75, 25.4], [0.69, 2.85, 2.32], [0.69, 4.48, 4.63], [-0.74, 3.66, 6.95], [0.66, 2.85, 9.25], [0.68, 4.48, 11.57], [-0.67, 3.7, 13.85], [0.76, 4.5, 16.19], [0.75, 2.88, 18.48], [-0.67, 3.68, 20.8], [0.72, 4.5, 23.11], [0.72, 2.86, 25.4], [2.11, 5.29, 2.33], [2.1, 6.92, 4.63], [0.67, 6.09, 6.96], [2.08, 5.27, 9.25], [2.14, 6.88, 11.55], [0.78, 6.13, 13.9], [2.18, 6.96, 16.2], [2.16, 5.32, 18.49], [0.74, 6.13, 20.8], [2.14, 6.94, 23.1], [2.13, 5.31, 25.4], [3.52, 7.74, 2.32], [3.51, 9.37, 4.61], [2.09, 8.54, 6.92], [3.5, 7.7, 9.22], [3.41, 9.3, 11.49], [2.16, 8.58, 13.87], [3.6, 9.41, 16.14], [3.58, 7.78, 18.48], [2.15, 8.58, 20.8], [3.55, 9.39, 23.11], [3.54, 7.75, 25.4], [2.1, 0.4, 2.32], [2.09, 2.03, 4.62], [0.67, 1.21, 6.93], [2.06, 0.4, 9.22], [2.15, 2.04, 11.53], [0.76, 1.25, 13.87], [2.18, 2.06, 16.17], [2.17, 0.43, 18.48], [0.74, 1.24, 20.8], [2.14, 2.05, 23.1], [2.13, 0.41, 25.4], [3.52, 2.85, 2.32], [3.52, 4.47, 4.63], [2.09, 3.65, 6.95], [3.51, 2.82, 9.27], [3.56, 4.44, 11.55], [2.18, 3.68, 13.86], [3.58, 4.52, 16.18], [3.57, 2.88, 18.49], [2.15, 3.69, 20.8], [3.55, 4.5, 23.1], [3.54, 2.86, 25.4], [4.93, 5.29, 2.32], [4.93, 6.91, 4.62], [3.5, 6.09, 6.93], [4.92, 5.26, 9.26], [4.96, 6.96, 11.53], [3.59, 6.15, 13.87], [5.0, 6.98, 16.17], [4.98, 5.33, 18.48], [3.56, 6.14, 20.8], [4.96, 6.94, 23.1], [4.95, 5.31, 25.41], [6.35, 2.85, 2.33], [6.34, 4.47, 4.63], [4.92, 3.65, 6.95], [6.3, 2.79, 9.34], [6.34, 4.46, 11.57], [4.99, 3.69, 13.85], [6.4, 4.52, 16.19], [6.4, 2.88, 18.5], [4.97, 3.69, 20.8], [6.37, 4.5, 23.11], [6.37, 2.86, 25.41], [7.75, 5.29, 2.33], [7.75, 6.92, 4.63], [6.32, 6.1, 6.95], [7.73, 5.28, 9.25], [7.75, 6.97, 11.55], [6.39, 6.16, 13.87], [7.82, 6.96, 16.18], [7.81, 5.32, 18.49], [6.39, 6.13, 20.8], [7.79, 6.94, 23.1], [7.78, 5.31, 25.4]]}, "run_times": ["search for forms and paths on the learned potential PET-MAD, 2 runs (143 to 145 atoms): 90 to 4,253 s each on 16 vCPUs (Intel Xeon).", "r²SCAN relaxations of forms, paths and saddles in the DFT code, 25 runs (107 to 145 atoms): 49 to 5,201 s each on 8 vCPUs (AMD EPYC, AMD EPYC 9755, Intel Xeon).", "search for forms and paths on the learned potential PET-MAD, 20 runs (107 to 145 atoms): 2 to 2,321 s each on 8 vCPUs (AMD EPYC, Intel Xeon).", "r²SCAN single point, with a search for lower electronic states, in the DFT code, 6 runs (143 to 145 atoms): 66 to 145 s each on 16 vCPUs (AMD EPYC, Intel Xeon, Intel Xeon 6975P-C).", "PBEsol stresses of the perfect crystal, for its lattice, in the DFT code (1 atoms): 4 s on 16 vCPUs (AMD EPYC).", "PBEsol single point, with a search for lower electronic states, in the DFT code, 2 runs (143 atoms): 141 to 144 s each on 16 vCPUs (Intel Xeon).", "RPBE stresses of the perfect crystal, for its lattice, in the DFT code (1 atoms): 4 s on 16 vCPUs (AMD EPYC).", "RPBE single point, with a search for lower electronic states, in the DFT code, 3 runs (143 to 144 atoms): 45 to 115 s each on 16 vCPUs (AMD EPYC 9R45, Intel Xeon, Intel Xeon 6975P-C).", "PBEsol single point, with a search for lower electronic states, in the DFT code, 2 runs (145 atoms): 13 to 17 s each on one H100.", "RPBE single point, with a search for lower electronic states, in the DFT code, 2 runs (145 atoms): 12 s each on one H100.", "r²SCAN single point, with a search for lower electronic states, in the DFT code (144 atoms): 11 s on one H200.", "PBEsol single point, with a search for lower electronic states, in the DFT code (144 atoms): 13 s on one H200.", "r²SCAN single point, with a search for lower electronic states, in the DFT code, 5 runs (107 to 109 atoms): 74 to 95 s each on 8 vCPUs (AMD EPYC).", "PBEsol single point, with a search for lower electronic states, in the DFT code, 5 runs (107 to 109 atoms): 36 to 44 s each on 8 vCPUs (AMD EPYC).", "RPBE single point, with a search for lower electronic states, in the DFT code, 5 runs (107 to 109 atoms): 38 to 50 s each on 8 vCPUs (AMD EPYC)."]}